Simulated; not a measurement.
{"formula": "BaRh5P3", "space_group": "Cmcm", "property": "Bader charges", "method": {"name": "r²SCAN, with Bader's analysis of the density", "program": "our DFT code", "known_error": "In our tests on over 100 crystals, our DFT code's and VASP's mean charges of an element differed by 0.01 e in the median, and by about 0.3 e at most, in perchlorates, where our DFT code's match a calculation with all the electrons."}, "notes": ["Sites are numbered by element in the order of the structure's list, and are given only where an element's atoms differ by 0.05 e or more.", "A Bader charge is not an oxidation state: in a salt it's usually smaller, and in an alloy it also counts how the atoms share the space.", "Our own script averages the atoms' charges, and gives any maximum of the density on a bond between two like atoms of a non-metal or metalloid to those atoms.", "Electrons between the atoms, as in an electride, count as an atom's unless the density has a maximum there."], "structure": {"cell": {"a": 3.888, "b": 12.244, "c": 12.383}, "sites": [["Ba", "4c", 0, 0.1593, 0.25], ["Rh", "4a", 0, 0, 0], ["Rh", "8f", 0, 0.2056, 0.5694], ["Rh", "8f", 0, 0.4396, 0.1405], ["P", "4c", 0, 0.8917, 0.25], ["P", "8f", 0, 0.3858, 0.5365]], "relaxed_in": "r²SCAN", "starting_structure": "a guess, made by putting other elements into a known structure and scaling its cell"}, "values": {"mean_charges_e": {"Ba": 1.31, "Rh": -0.14, "P": -0.21}, "charges_of_unlike_sites_e": {"Rh1": -0.1, "Rh2": -0.13, "Rh3": -0.16, "P1": -0.37, "P2": -0.13}, "mean_basin_volumes_Å3": {"Ba": 23.4, "Rh": 15.9, "P": 14.7}}, "ground_state": {"method": "r²SCAN", "program": "our DFT code", "energy_above_hull_meV_per_atom": 75, "magnetic_order": "none"}, "run_times": {"this_property": ["Our DFT code, r²SCAN single point with Bader charges (18 atoms, 324 k-points): 33 s on 16 vCPUs (Intel Xeon)."]}}